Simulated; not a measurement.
{"series": "Pairs of Ti on a site of Zr with a defect on a site of O in monoclinic ZrO2, at the charge -1", "what_changes": "the partner", "about": "These values are gathered from the members' own records, and the series may have further members that aren't given here. A pair of members is compared in the methods that have both. The methods disagree on it if two put it in opposite orders, each by more than any stated margin, and it's otherwise too close to tell if one is within that margin. Signs are counted likewise. A percentage is null where the mean size is within the margin. Agreement between methods doesn't show that they're right.", "quantities": [{"quantity": "the relaxation volume with the Fermi level tied to the valence band's edge, in Å³", "methods_and_checks": ["Plane-wave PAW DFT, from supercells' stresses, with each method on its own lattice. Against measurements, and as a share of their mean size, HSE06 missed the volumes of 12 dopants in Si, Ge, GaAs and diamond by 20% on average, the pressure shifts of 16 levels in Si, Ge, GaAs and InP by 19%, and the traceless dipoles of 6 defects in Si and diamond by 26%, with every clear sign right. Most of those levels' shifts are largely the band's own. No other host was checked, and so no oxide or nitride."], "members": [{"member": "F on a site of O", "HSE06": 0.5, "DD-r²SCAN": 1.6, "r²SCAN": 0.6}, {"member": "N on a site of O", "HSE06": -3.8, "DD-r²SCAN": -2.4, "r²SCAN": -2.5}], "agreement": {"margin": 0.7, "all methods": {"on_each_member's_sign": {"agree": 1, "disagree": 0, "too_close_to_tell": 1}, "on_each_pair's_order": {"agree": 1, "disagree": 0}}, "DD-r²SCAN against HSE06": {"on_each_member's_sign": {"agree": 1, "disagree": 0, "too_close_to_tell": 1}, "on_each_pair's_order": {"agree": 1, "disagree": 0}, "mean_difference": 1.25, "mean_absolute_difference_as_percent_of_the_mean_size": 58.1, "mean_absolute_difference_in_changes_between_members_as_percent_of_their_mean_size": 7.0}, "r²SCAN against HSE06": {"on_each_member's_sign": {"agree": 1, "disagree": 0, "too_close_to_tell": 1}, "on_each_pair's_order": {"agree": 1, "disagree": 0}, "mean_difference": 0.7, "mean_absolute_difference_as_percent_of_the_mean_size": 32.6, "mean_absolute_difference_in_changes_between_members_as_percent_of_their_mean_size": 27.9}}}]}